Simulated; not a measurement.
{"series": "Adsorption of the halogens on Ru(0001), with a full layer of H in fcc hollows", "what_changes": "the halogen", "about": "These values are gathered from the members' own records, and the series may have further members that aren't given here. A pair of members is compared in the methods that have both. The methods disagree on it if two put it in opposite orders, each by more than any stated margin, and it's otherwise too close to tell if one is within that margin. Signs are counted likewise. A percentage is null where the mean size is within the margin. Agreement between methods doesn't show that they're right.", "quantities": [{"quantity": "adsorption energy, in eV", "methods_and_checks": ["Plane-wave PAW DFT, with one adsorbate in a periodic slab's cell. A learned potential proposed the poses, r²SCAN+rVV10 relaxed the best, and the other functionals took its lowest structure, which they relaxed again on metals and left as it was elsewhere, so another form may be lower in them. Each value is for the lowest structure found in which the adsorbate stays whole, counted from the clean slab and the free adsorbate, and is negative for binding. A member that reacted in every start, or in effect in its lowest structure, is missing. Reactions weren't searched for and no barrier was calculated, so a member with no remark on a lower product may be only metastable too. Members can also differ in their cell, as each one's coverage shows, and unlike surfaces in their slab's thickness and in how fully they're ended."], "members": [{"member": "Cl2", "note": "1.0 per nm²; no bond to the surface; the search also met a lower product of a reaction, at -2.21 eV in r²SCAN+rVV10; its class is unchecked against measurements", "r²SCAN+rVV10": -0.31, "rev-vdW-DF2": -0.28, "vdW-DF2": -0.28}, {"member": "Br2", "note": "1.0 per nm²; Br partly bonded to the surface's Ru at 3.34 Å; the search also met a lower product of a reaction, at -1.90 eV in r²SCAN+rVV10; its class is unchecked against measurements", "r²SCAN+rVV10": -0.44, "rev-vdW-DF2": -0.4, "vdW-DF2": -0.36}], "agreement": {"margin": 0.05, "all methods": {"on_each_member's_sign": {"agree": 2, "disagree": 0}, "on_each_pair's_order": {"agree": 1, "disagree": 0}}, "rev-vdW-DF2 against r²SCAN+rVV10": {"on_each_member's_sign": {"agree": 2, "disagree": 0}, "on_each_pair's_order": {"agree": 1, "disagree": 0}, "mean_difference": 0.035, "mean_absolute_difference_as_percent_of_the_mean_size": 9.3, "mean_absolute_difference_in_changes_between_members_as_percent_of_their_mean_size": 7.7}, "vdW-DF2 against r²SCAN+rVV10": {"on_each_member's_sign": {"agree": 2, "disagree": 0}, "on_each_pair's_order": {"agree": 1, "disagree": 0}, "mean_difference": 0.055, "mean_absolute_difference_as_percent_of_the_mean_size": 14.7, "mean_absolute_difference_in_changes_between_members_as_percent_of_their_mean_size": 38.5}}}]}